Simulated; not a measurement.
{"reaction": "Rh(EtCp) + SiH2Cl2 → Rh(SiH2Cl)(EtCp)Cl", "what": "Oxidative addition in the gas: the metal inserts into the Si–Cl bond of SiH2Cl2.", "abbreviations": {"EtCp": "ethylcyclopentadienyl, C7H9"}, "about": "One reaction of two uncharged molecules in the gas. The first is a precursor for atomic layer or chemical vapour deposition, a fragment of one or the product of its earlier exchanges, and the other a co-reactant, etchant, by-product or radical that it may meet. Such reactions run where doses overlap, and are only analogues of those on a surface. The reaction was listed by rule, so the same pair may react faster in another way, and its molecules may never have been made. Each is taken as a monomer, though some, such as BH3 and many of Al's, dimerise. Formulas show which atoms are joined, and no multiple bonds.", "method": {"program": "PySCF 2.15.1, in Gaussian basis sets with density fitting. Elements beyond Kr have scalar-relativistic core potentials, and lighter ones no relativity.", "search": "The learned potential OrbMol-v2 searched each molecule's shapes, conformers and spins. It sought the path from random guesses with the bonds half made, and by drawing the free molecules together, and followed each saddle down on both sides. Isomers of one complex are taken to interconvert freely.", "structures": "The lowest few forms of each molecule and the lowest path's saddles were relaxed in ωB97X-D3(BJ), in def2-TZVP with def2-SVP on C and H. So were that path's intermediates, and the reactants' complex and the deepest one where the potential binds them by over 34 kJ/mol, in one whole spin. That functional also gave the harmonic vibrations (by finite differences), the dipoles, the Mayer bond orders and the Hirshfeld charges, whose free atoms are spherical, spin-restricted Hartree–Fock ones.", "energies": "Single points on those structures in def2-TZVPD, with no counterpoise correction. ωB97M-V is the main method, and each molecule has the spin that is lowest in it. Open shells are unrestricted, and so is a singlet saddle, pair's complex or molecule with a partly filled d shell, where ωB97X-D3(BJ) finds that lower. Those states were tested for stability only in that functional, from which the others start. The d⁰ molecules of Cr, Ru and Os were tested too, unless a doubt says otherwise, but are taken as open shells only where all four functionals prefer that by 8 kJ/mol or more, since exact exchange favours it. Other singlet molecules are restricted and untested. r²SCAN has no exact exchange, and usually puts barriers too low. Spin–orbit coupling is left out, but for the levels of free O, OH and halogen atoms, which are from separate first-order PBE0 runs in our DFT code.", "thermal_terms": "Ideal gases at 1 bar, of rigid rotors with unscaled harmonic vibrations, each in one conformer. The entropy of modes under about 100 cm⁻¹ is damped by Grimme's formula. All the methods share these terms.", "rates": "Transition-state theory from the free reactants over each saddle, with Eckart's tunnelling. That is in series with their meeting, as hard spheres 5 Å across, and with the products' parting, by detailed balance with such a meeting (or for a single product, with its falling apart at kT/h). They're forward rates, in the limit of high pressure, with any complex in a steady state. An error of 10 kJ/mol changes one eightfold at 300 °C. The shared entropies' error can be tenfold too, and isn't in the spread."}, "known_errors": ["Against measurements on small molecules, ωB97M-V missed three of our five marks. Its reaction enthalpies are off by 7 kJ/mol on average (8%) in 27 cases with no transition metal, which passed, and by 20 (24%) in 14 with one, which missed. Its 16 rates of abstraction are off threefold on average, which passed. Its 12 other rates are off twentyfold, and their changes between like cases by 106%, which missed. The worst are its only two of transition metals: Ti(NMe2)4 with NH3 is ten million times too slow, for no known reason, and Fe(CO)4 with H2, which changes spin, 20,000 times too fast. Its 20 activation energies are off by 7 kJ/mol (42%), which missed. In that order CCSD(T), which lacks that Ti case, is off by 6%, 16%, elevenfold, eightfold and 21%. Four more cases have no calculated rate. Nearly all the rates are of silanes and germanes, and none is of Mo, W, Ru, Rh or Ir, nor of an exchange between centres, a silylation, an addition to an oxo or a transfer of O.", "In 47 random cases with a rate, most of them small, a separate search from other random starts gave one over ten times higher in 1 (2%), by 300,000 times, and over ten times lower in 2.", "DFT refines only the potential's lowest saddle for a stage, unless that fails. "], "molecules": {"Rh(EtCp)": {"spin": "triplet", "other_spins_over_it_kJ_mol": {"singlet, as one determinant that mixes spins (⟨S²⟩ is 1.00 in ωB97M-V), so the pure spin's gap can be twice this": {"ωB97M-V": 26.9, "PW6B95-D3(BJ)": 24.5, "PBE0-D3(BJ)": 25.5, "r²SCAN-D4": 23.7}}, "charges_e": ["Rh +0.23"], "dipole_D": 1.5, "symmetry_number": 1}, "SiH2Cl2": {"spin": "singlet", "reacting_bonds": ["Si–Cl 2.04 Å, order 1.18"], "charges_e": ["Si +0.35"], "dipole_D": 1.23, "symmetry_number": 2}, "Rh(SiH2Cl)(EtCp)Cl": {"spin": "singlet", "reacting_bonds": ["Rh–Si 2.31 Å, order 0.90", "Rh–Cl 2.27 Å, order 0.83"], "charges_e": ["Rh +0.28"], "dipole_D": 5.83, "symmetry_number": 1}}, "the_parted_bond_in_the_product": "Si–Cl 2.92 Å, order 0.11", "reaction_enthalpy_at_298_K_kJ_mol": {"ωB97M-V": -166.3, "PW6B95-D3(BJ)": -178.0, "PBE0-D3(BJ)": -187.0, "r²SCAN-D4": -220.7, "range": "54.4 kJ/mol, 29% of their mean size", "signs": "agree"}, "of_which_zero_point_kJ_mol": 6.3, "reaction_entropy_at_298_K_J_mol_K": -187.4, "ωB97M-V_reaction_free_energy_at_1_bar_kJ_mol": {"100 °C": -95.5, "200 °C": -75.6, "300 °C": -55.7, "400 °C": -35.9}, "paths": [{"whole_spin": "singlet", "tries": 104, "path": "The lowest found. A lower one may exist.", "stages": [{"no_barrier": "On the potential the free reactants can fall together into an intermediate with both the old and the new bonds with no barrier. ωB97X-D3(BJ) single points at 19 places on that approach, from +48 to -156 kJ/mol over those molecules in their lowest spins, show none over 4 kJ/mol, though one between two of them wouldn't show, and that functional and basis tend to bind more than ωB97M-V does."}, {"saddle_between": "an intermediate with both the old and the new bonds and the product, by descents on the potential, whose saddle is like this one", "imaginary_mode_cm-1": "115i", "enthalpy_over_the_free_reactants_at_298_K_kJ_mol": {"ωB97M-V": -121.1, "PW6B95-D3(BJ)": -134.3, "PBE0-D3(BJ)": -135.4, "r²SCAN-D4": -162.3, "range": "41.2 kJ/mol, 30% of their mean size", "signs": "agree"}, "of_which_zero_point_kJ_mol": 4.3, "entropy_at_298_K_J_mol_K": -205.7, "parting": ["Si–Cl 2.33 Å, order 0.62"], "forming": ["Rh–Si 2.24 Å, order 0.78", "Rh–Cl 2.41 Å, order 0.52"], "other_bonds_between_the_two": ["Rh–Cl 2.47 Å, order 0.42"], "charge_on_the_first_reactants_atoms_e": 0.2, "structure_Å": "Rh 0.00 0.00 0.00; C -2.63 0.75 2.69; H -3.67 1.02 2.91; H -2.08 0.72 3.65; H -2.18 1.55 2.08; C -2.55 -0.60 1.97; H -3.19 -0.58 1.07; H -2.96 -1.39 2.63; C -1.16 -0.99 1.57; C -0.79 -1.92 0.56; H -1.48 -2.49 -0.06; C 0.66 -2.14 0.62; H 1.22 -2.82 -0.02; C 1.19 -1.27 1.55; H 2.24 -1.13 1.79; C 0.08 -0.47 2.08; H 0.18 0.30 2.84; Cl -0.57 0.12 -2.40; Si -1.29 1.57 -0.95; H -1.30 2.78 -1.80; H -2.70 1.43 -0.48; Cl 0.68 2.31 0.05"}]}, {"whole_spin": "triplet", "tries": 100, "path": "The lowest found. A lower one may exist.", "stages": [{"no_barrier": "On the potential the free reactants can fall together into the product with no barrier. ωB97X-D3(BJ) single points at 19 places on that approach, from -22 to -126 kJ/mol over those molecules in their lowest spins, show none over 4 kJ/mol, though one between two of them wouldn't show, and that functional and basis tend to bind more than ωB97M-V does."}], "lowest_complexes_found": [{"what": "the reactants' complex", "enthalpy_over_the_free_reactants_at_298_K_kJ_mol": {"ωB97M-V": -127.7, "PW6B95-D3(BJ)": -134.2, "PBE0-D3(BJ)": -149.7, "r²SCAN-D4": -179.5, "range": "51.8 kJ/mol, 35% of their mean size", "signs": "agree"}, "entropy_at_298_K_J_mol_K": -178.6, "parting": ["Si–Cl 2.08 Å, order 1.08"], "forming": ["Rh–Si 2.29 Å, order 0.85", "Rh–Cl 3.44 Å, order 0.06"], "other_bonds_between_the_two": ["Rh–H 1.61 Å, order 0.62"], "charge_on_the_first_reactants_atoms_e": 0.23, "spin_on_them": 1.85}]}], "rates": {"whole_spin": "triplet", "no_saddle": "The methods enter only by the reaction's free energy, so their agreement says nothing of the rate's error.", "°C": [100, 200, 300, 400], "log10_rate_constant_cm3_per_molecule_and_s": {"hard spheres": [-9.6, -9.5, -9.5, -9.4]}, "ωB97M-V_log10_chance_per_collision": [0.0, 0.0, 0.0, 0.0], "ωB97M-V_limited_at_300_°C_by": "the reactants' meeting, so this is only a ceiling, and the need to line up can make the real rate far lower"}, "doubts": ["A single product has to lose its energy in collisions, so at a reactor's low pressure the rate can be far lower, or the product may fall apart in another way.", "Some of these results are doubtful; see the notes after them."], "notes_on_the_results": {"doubts": ["The rate is the triplet path's, which the products in their lowest spins can reach only by a change of spin. That crossing wasn't calculated, and can make it far slower, unless they can first form in that spin at little cost."]}, "run_times": ["search over shapes, conformers and spins, with the learned potential OrbMol-v2, 3 runs (5 to 22 atoms): 13 to 204 s each on 4 vCPUs (AMD EPYC, Intel Xeon).", "ωB97X-D3(BJ) relaxations and vibrations, and single points in four functionals, in PySCF, 2 runs (17 to 22 atoms): 2,721 to 3,646 s each on 16 vCPUs (AMD EPYC).", "ωB97X-D3(BJ) relaxations and vibrations, and single points in four functionals, in PySCF (5 atoms): 66 s on 4 vCPUs (AMD EPYC).", "search for a reaction's path, with the learned potential OrbMol-v2, 2 runs (22 atoms): 583 to 652 s each on 16 vCPUs (AMD EPYC, Intel Xeon).", "ωB97X-D3(BJ) single points along a path, in PySCF, 2 runs (22 atoms): 1,284 to 3,217 s each on 16 vCPUs (AMD EPYC).", "ωB97X-D3(BJ) saddle search and vibrations, and single points in four functionals, in PySCF (22 atoms): 1,574 s on 16 vCPUs (AMD EPYC).", "ωB97X-D3(BJ) relaxation of a complex, its vibrations, and single points in four functionals, in PySCF (22 atoms): 2,981 s on 16 vCPUs (AMD EPYC)."]}